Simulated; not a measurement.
{"formula": "Ti12Sb3Te", "space_group": "Pmmm", "property": "magnetic ground state among collinear orders", "method": {"name": "r²SCAN", "program": "dft", "known_error": "On metals with no moment on V to Ni or in an f shell in our tests, it told rightly whether a magnet has a net moment or is an antiferromagnet in 4 of 7, gave moments to 7 of 18 that have no magnetic order, and made weak magnets' moments several times too large. Its competing phases and elements may have used any of our builds. Put on one zero, their energies agreed within 0.13 meV per atom in nine of ten, but about one magnetic run in fifty ended in another state."}, "notes": ["The moments are spins alone, and a site's is that within a sphere whose radius is about 0.4 of its atom's shortest bond.", "A label such as Ti1 counts that element's sites, in the structure's order.", "The values with spin–orbit coupling rest on a further run, with no atom moved and the spins started along c. All the others leave it out.", "r²SCAN can give a metal moments that are too large, or that the real one lacks, and can choose the wrong order."], "caution": "Some of these results are doubtful; see the notes after them.", "structure": {"cell": {"a": 5.223, "b": 5.218, "c": 10.43}, "sites": [["Ti", "2m", 0, 0.25, 0], ["Ti", "2n", 0, 0.2473, 0.5], ["Ti", "2s", 0.5, 0, 0.1251], ["Ti", "2s", 0.5, 0, 0.3739], ["Ti", "4x", 0.2492, 0.5, 0.2512], ["Sb", "1f", 0.5, 0.5, 0], ["Sb", "2q", 0, 0, 0.2507], ["Te", "1h", 0.5, 0.5, 0.5]], "relaxed_in": "r²SCAN", "starting_structure": "a guess, made by putting other elements into another crystal's structure, and relaxing or resizing it with learned potentials"}, "values": {"magnetic_order": "ferromagnetic", "kind_of_order_is_decided_in_this_method": true, "net_moment_μB_per_formula_unit": 9.53, "magnetisation_T": 0.39, "site_moments_μB": {"Ti1": 0.58, "Ti2": 0.56, "Ti3": 0.66, "Ti4": 0.36, "Ti5": 0.57, "Sb1": -0.05, "Sb2": -0.05}, "spin_polarisation_at_fermi_level_percent": -21, "with_spin_orbit": {"sizes_of_spin_moments_μB": {"Ti": {"from": 0.33, "to": 0.64}}, "net_spin_moment_μB_per_formula_unit": 9.16}, "without_it_on_the_same_k_points": {"sizes_of_spin_moments_μB": {"Ti": {"from": 0.33, "to": 0.64}}, "net_spin_moment_μB_per_formula_unit": 9.16}, "list_of_orders": [{"order": "parallel spins", "energy_meV_per_magnetic_atom": 0}, {"order": "spins opposed in none of the Ti3–Ti4 pairs at 2.60 Å, none of the Ti1–Ti1 pairs at 2.61 Å, none of the Ti3–Ti3 pairs at 2.61 Å, all of the Ti4–Ti4 pairs at 2.63 Å, all of the bridged Ti5–Ti5 pairs at 5.81 Å and all of the bridged Ti4–Ti4 pairs at 5.84 Å (0.3 to 0.7 μB on only 5/6 of the Ti)", "energy_meV_per_magnetic_atom": 8.0}, {"order": "spins opposed in none of the Ti3–Ti4 pairs at 2.60 Å, all of the Ti3–Ti3 pairs at 2.61 Å, none of the Ti4–Ti4 pairs at 2.63 Å, none of the bridged Ti5–Ti5 pairs at 5.81 Å, none of the bridged Ti4–Ti4 pairs at 5.84 Å and none of the Ti2–Ti2 pairs at 5.85 Å (0.4 to 0.6 μB on only 5/6 of the Ti)", "energy_meV_per_magnetic_atom": 11.6}, {"order": "spins opposed in all of the Ti3–Ti4 pairs at 2.60 Å, half of the Ti1–Ti1 pairs at 2.61 Å, none of the Ti3–Ti3 pairs at 2.61 Å, none of the Ti4–Ti4 pairs at 2.63 Å, all of the bridged Ti5–Ti5 pairs at 5.81 Å, all of the bridged Ti4–Ti4 pairs at 5.84 Å and all of the Ti2–Ti2 pairs at 5.85 Å (0.2 to 0.6 μB on Ti)", "energy_meV_per_magnetic_atom": 12.9}]}, "ground_state": {"method": "r²SCAN", "program": "dft", "energy_above_hull_meV_per_atom": 18}, "notes_on_the_results": {"notes": ["By their coarse meshes of k-points, the list's energies can be several meV off.", "The polarisation is averaged over about 0.1 eV, and is negative since it favours the minority spin.", "The pairs that Te bridges at over 140° are Ti–Te–Ti at 5.81 Å (180°) and 5.85 Å (180°).", "This is the lowest state found from 45 collinear starts. The list's distances and energies, per Ti, are from rougher runs with fewer k-points, on the structure relaxed from parallel spins. With the two compared states relaxed and with the full k-points, the best other state lies 7.4 meV per Ti higher. The list leaves out further states, from +11.6 up."]}}